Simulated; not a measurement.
{"series": "Adsorption of the methylsilanes on fluorinated anatase TiO₂(101), with 5.2 terminal F and 5.2 bridging F per nm²", "what_changes": "the number of methyl groups", "about": "These values are gathered from the members' own records, and the series may have further members that aren't given here. A pair of members is compared in the methods that have both. The methods disagree on it if two put it in opposite orders, each by more than any stated margin, and it's otherwise too close to tell if one is within that margin. Signs are counted likewise. A percentage is null where the mean size is within the margin. Agreement between methods doesn't show that they're right.", "quantities": [{"quantity": "adsorption energy, in eV", "methods_and_checks": ["Plane-wave PAW DFT, with one adsorbate in a periodic slab's cell. A learned potential proposed the poses, r²SCAN+rVV10 relaxed the best, and the other functionals took its lowest structure, which they relaxed again on metals and left as it was elsewhere, so another form may be lower in them. Each value is for the lowest structure found in which the adsorbate stays whole, counted from the clean slab and the free adsorbate, and is negative for binding. A member that reacted in every start, or in effect in its lowest structure, is missing. Reactions weren't searched for and no barrier was calculated, so a member with no remark on a lower product may be only metastable too. Members can also differ in their cell, as each one's coverage shows, and unlike surfaces in their slab's thickness and in how fully they're ended."], "members": [{"member": "SiH4", "note": "0.9 per nm²; no bond to the surface; its class is unchecked against measurements", "r²SCAN+rVV10": -0.19, "rev-vdW-DF2": -0.15, "RPBE-D3": -0.2, "HSE06-D3": -0.26, "ωB97M-V": -0.2}, {"member": "SiHMe3", "note": "0.9 per nm²; no bond to the surface; the search also met a lower product of a reaction, at -1.63 eV in r²SCAN+rVV10; that product may have a partly filled band, so its energy may depend more than usual on the coverage; its class is unchecked against measurements; its own record has a doubt", "r²SCAN+rVV10": -0.38, "rev-vdW-DF2": -0.29, "RPBE-D3": -0.4, "HSE06-D3": -0.48, "ωB97M-V": -0.41}, {"member": "SiMe4", "note": "0.9 per nm²; no bond to the surface; its class is unchecked against measurements", "r²SCAN+rVV10": -0.35, "rev-vdW-DF2": -0.29, "RPBE-D3": -0.38, "HSE06-D3": -0.45, "ωB97M-V": -0.36}], "agreement": {"margin": 0.05, "all methods": {"on_each_member's_sign": {"agree": 3, "disagree": 0}, "on_each_pair's_order": {"agree": 2, "disagree": 0, "too_close_to_tell": 1}}, "rev-vdW-DF2 against r²SCAN+rVV10": {"on_each_member's_sign": {"agree": 3, "disagree": 0}, "on_each_pair's_order": {"agree": 2, "disagree": 0, "too_close_to_tell": 1}, "mean_difference": 0.0633, "mean_absolute_difference_as_percent_of_the_mean_size": 20.7, "mean_absolute_difference_in_changes_between_members_as_percent_of_their_mean_size": 26.3}, "RPBE-D3 against r²SCAN+rVV10": {"on_each_member's_sign": {"agree": 3, "disagree": 0}, "on_each_pair's_order": {"agree": 2, "disagree": 0, "too_close_to_tell": 1}, "mean_difference": -0.02, "mean_absolute_difference_as_percent_of_the_mean_size": 6.5, "mean_absolute_difference_in_changes_between_members_as_percent_of_their_mean_size": 10.5}, "HSE06-D3 against r²SCAN+rVV10": {"on_each_member's_sign": {"agree": 3, "disagree": 0}, "on_each_pair's_order": {"agree": 2, "disagree": 0, "too_close_to_tell": 1}, "mean_difference": -0.09, "mean_absolute_difference_as_percent_of_the_mean_size": 29.3, "mean_absolute_difference_in_changes_between_members_as_percent_of_their_mean_size": 15.8}, "ωB97M-V against r²SCAN+rVV10": {"on_each_member's_sign": {"agree": 3, "disagree": 0}, "on_each_pair's_order": {"agree": 2, "disagree": 0, "too_close_to_tell": 1}, "mean_difference": -0.0167, "mean_absolute_difference_as_percent_of_the_mean_size": 5.4, "mean_absolute_difference_in_changes_between_members_as_percent_of_their_mean_size": 10.5}}}]}